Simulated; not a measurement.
{"solid": "VP4", "about": "A crystal that was calculated as a possible film or rival in conductors' atomic layer deposition. It may be unstable, or no solid at these temperatures. It was relaxed from a database's structure, with no shaking. No other forms were searched, so this needn't be the lowest or the usual one.", "method": "Plane-wave PAW DFT, with no Hubbard U or spin–orbit coupling. rev-vdW-DF2 made the structures, and the other functionals are single points on those. Each energy had a search for lower electronic states, and is extrapolated to no smearing. optB88-vdW is close kin to rev-vdW-DF2, so their agreement shows little, and RPBE has no dispersion, which leaves layered and molecular crystals strained or unbound. Every functional's thermal terms come from rev-vdW-DF2's harmonic phonons (by phonopy), at a fixed volume, with no electronic, magnetic or configurational entropy. Melting, sublimation and other changes of phase are ignored.", "lab_check": "This sort of solid hasn't been checked against measurements here.", "formation_in_eV_an_atom": {"from": "solid V and black phosphorus", "static_energy": {"rev-vdW-DF2": -0.387, "r²SCAN+rVV10": -0.438, "optB88-vdW": -0.366, "RPBE": -0.358}, "agreement_on_that": "The methods agree on the sign, and range over 0.08 eV an atom, or 21% of their mean.", "enthalpy_at_298_K": {"rev-vdW-DF2": -0.384, "r²SCAN+rVV10": -0.435, "optB88-vdW": -0.363, "RPBE": -0.355}, "free_energy_at_200_°C": {"rev-vdW-DF2": -0.357, "r²SCAN+rVV10": -0.407, "optB88-vdW": -0.336, "RPBE": -0.327}, "free_energy_at_300_°C": {"rev-vdW-DF2": -0.351, "r²SCAN+rVV10": -0.401, "optB88-vdW": -0.33, "RPBE": -0.321}, "free_energy_at_400_°C": {"rev-vdW-DF2": -0.344, "r²SCAN+rVV10": -0.395, "optB88-vdW": -0.323, "RPBE": -0.315}}, "in_rev-vdW-DF2": {"space_group": "C2/c (15)", "volume_in_Å³_an_atom": 15.79, "shortest_distances_in_Å": {"P–P": 2.225, "P–V": 2.34, "V–V": 3.215}, "structure": {"cell": {"a_Å": 6.087, "b_Å": 6.087, "c_Å": 5.829, "alpha": 98.683, "beta": 98.683, "gamma": 128.746}, "fractional_positions": "V 0.0618 0.9382 0.7500; V 0.9382 0.0618 0.2500; P 0.9471 0.5044 0.8098; P 0.4956 0.0529 0.6902; P 0.6358 0.8150 0.8240; P 0.1850 0.3642 0.6760; P 0.3642 0.1850 0.1760; P 0.8150 0.6358 0.3240; P 0.5044 0.9471 0.3098; P 0.0529 0.4956 0.1902"}, "phonons": {"atoms_in_the_supercell": 40, "highest_in_cm⁻¹_with_no_LO–TO_splitting": 482, "zero_point_energy_in_eV_an_atom": 0.057, "entropy_at_298_K_in_J/K_a_mole_of_formula_units": 97.6}}, "moments_in_μB": {"r²SCAN+rVV10": {"largest_on_an_atom": 1.26, "net_a_formula_unit": 0.0}}, "doubts": ["Only collinear magnetic orders that fit this cell were searched."], "run_times": ["rev-vdW-DF2 relaxation of a crystal (10 atoms): 17 s on 16 vCPUs (AMD EPYC).", "rev-vdW-DF2 single point, with a search for lower electronic states (10 atoms): 55 s on 16 vCPUs (AMD EPYC).", "r²SCAN+rVV10 single point, with a search for lower electronic states (10 atoms): 122 s on 16 vCPUs (AMD EPYC).", "optB88-vdW single point, with a search for lower electronic states (10 atoms): 38 s on 16 vCPUs (AMD EPYC).", "RPBE single point, with a search for lower electronic states (10 atoms): 66 s on 16 vCPUs (AMD EPYC).", "rev-vdW-DF2 forces for phonopy's finite displacements, in the DFT code (40 atoms): 119 s on 16 vCPUs (AMD EPYC)."]}